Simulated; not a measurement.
{"formula": "SrNi5Sb2", "space_group": "Immm", "property": "orbital make-up of the electronic states", "method": {"name": "r²SCAN, with Löwdin's projections of the states", "program": "our DFT code", "known_error": "In our tests on 61 crystals, our DFT code and VASP agreed within 0.05 eV on a centre and 1 point on a share nine times in ten, but another choice of orbitals often changes a share by 10 to 60% of itself, and typically moves a centre by 0.1 eV, or by 0.3 for an early metal's d and 0.7 for a metal's p."}, "notes": ["Our DFT code projects the states on free atoms' orbitals, made orthogonal by Löwdin's method, and our own script averages over energy, so counts and shares are approximate.", "A shell's centre is the mean energy of the middle 80% of its filled states, over all its element's atoms, and its marks are the means around their 10% and 90% points. Its count includes its share of the bonds, so a formally empty shell has one too.", "Energies are from the Fermi level, and states are counted down to −12 eV, or −17 for Sb 5s and Sb 5p. A shell may have gaps between its marks, so its centre is a mean and needn't be a level. Weight in a distant band can pull a mark far out, and the centre too.", "Densities of states are of both spins, and are converged to about 5%, except beside narrow peaks and in dips. Those at the Fermi level are averaged over about 0.1 eV, so beside a steep edge they take in its tail.", "The rest of the states lies in shells that aren't named, such as most elements' outer s, or in no orbital, as between the atoms. Most metals' empty p shells aren't projected on, so their neighbours' counts and shares take in part of that weight.", "The empty d shell of Sr is projected on for the shares, and not for the counts.", "The d shell of Sr is wide enough to take in part of the neighbours' states, so its weight at the Fermi level can be too high.", "These states are calculated without spin–orbit coupling, which would split Sb 5p."], "structure": {"cell": {"a": 3.966, "b": 6.71, "c": 10.02}, "sites": [["Sr", "2a", 0, 0, 0], ["Ni", "2d", 0.5, 0, 0.5], ["Ni", "8l", 0, 0.1767, 0.375], ["Sb", "4j", 0.5, 0, 0.2554]], "relaxed_in": "r²SCAN", "starting_structure": "a guess, made by putting other elements into a known structure and scaling its cell"}, "values": {"filled_shells": {"Ni 3d": {"electrons_per_atom": 9.0, "centre_eV": -1.63, "lower_mark_eV": -3.2, "upper_mark_eV": -0.5}, "Sb 5s": {"electrons_per_atom": 1.7, "centre_eV": -10.2, "lower_mark_eV": -11.4, "upper_mark_eV": -5.4}, "Sb 5p": {"electrons_per_atom": 3.8, "centre_eV": -3.93, "lower_mark_eV": -5.8, "upper_mark_eV": -1.1}}, "states_at_the_fermi_level_per_eV_per_atom": 0.88, "mean_states_per_eV_per_atom_in_ranges_from_the_fermi_level": {"−1.5 to 0 eV": 1.96, "−0.3 to 0 eV": 1.02, "0 to 0.3 eV": 0.64, "0 to 1.5 eV": 0.46}, "shares_at_the_fermi_level_percent": {"Ni 3d": 72, "Sb 5p": 13, "Sr 4d": 5, "Sb 5s": 1, "the rest": 8}, "states_at_the_fermi_level_per_eV_per_atom_of_its_element": {"Sr 4d": 0.33, "Ni 3d": 1.02, "Sb 5s": 0.043, "Sb 5p": 0.47}}, "ground_state": {"method": "r²SCAN", "program": "our DFT code", "energy_above_hull_meV_per_atom": 175, "magnetic_order": "none"}, "notes_on_the_results": {"notes": ["Within 1.5 eV of the Fermi level the density of states, per eV and atom and averaged over about 0.1 eV, is highest (3.30) at −1.10 eV. It stays above half of that from −1.43 to −0.48 eV. Within 1.5 eV of the Fermi level it is lowest (0.30) at the upper end of that range."]}, "run_times": {"this_property": ["Our DFT code, r²SCAN single point with density of states, 2 runs (8 atoms, 10×10×10 k-mesh, 19×19×19 k-mesh for the density of states): 57 to 63 s each on 16 vCPUs (AMD EPYC).", "Of these, the runs added for the analysis of the shells (methods run: r²SCAN) used 15 vCPU-minutes.", "Of these, the runs added for the analysis of the Fermi level (methods run: r²SCAN) used 17 vCPU-minutes.", "A calculation may also rest on runs that weren't added for it."]}}